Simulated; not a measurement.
{"series": "In clusters on Cu(111)", "what_changes": "the number of atoms", "about": "These values are gathered from the members' own records, and the series may have further members that aren't given here. A pair of members is compared in the methods that have both. The methods disagree on it if two put it in opposite orders, each by more than any stated margin, and it's otherwise too close to tell if one is within that margin. Signs are counted likewise. A percentage is null where the mean size is within the margin. Agreement between methods doesn't show that they're right.", "quantities": [{"quantity": "binding of the last atom, against a lone adatom, in eV", "methods_and_checks": ["Slab DFT in our DFT code, on the lowest flat and heaped clusters that a search with learned potentials and DFT found. Each semilocal method relaxed those, and any hybrid's or VASP's values are single points. A positive binding is a gain. One that breaks or much stretches a bond of the slab counts as reacted, and is used only where no other was found, or where most clusters react. A cluster is heaped if an atom sits on top of others, or stands over 1.2 Å above one and clearly further from the slab, so an upright one counts. Any other is called flat, and can be tilted, puckered or even three-dimensional. Either may be a saddle. This method missed our own marks against measurements. In r²SCAN+rVV10, dimers' binding on metals had a median error of 47% (0.09 eV; always guessing the measured median gives 34%), too strong in 6 of 14, with the right sign in 10 of 11 changes over 0.1 eV. Lone atoms' binding, nearly all on metals, had a median error of 26% (0.53 eV; always guessing the measured median gives 15%), too strong in 21 of 26, with the right sign in 48 of 62 changes over 0.1 eV. Whether the flat cluster of six is the lower gave the observed wetting in 50 of 59 pairs, and wrongly said 'wets' in 9 and 'does not wet' in 0, while guessing that metals alone are wetted gets 50. No nitride, silica or passivated face was among these. The search can miss a form's lowest cluster, and the slab, its mesh or a sheet's cell can be too small. A search of twice the effort from another seed, on 25 random pairs whose surface mostly stays intact, ended over 0.1 eV lower for 8 of 129 structures and as much higher for 1 (by at most 1.2 eV, or 11% of that one's binding against free atoms). It found 6 forms that the first hadn't, and missed 3. With a denser mesh (and a metal one layer thicker) or a wider sheet, the binding per atom of 12 clusters of four against free atoms moved by at most 0.09 eV (2%). Heaped less flat moved by at most 0.11 eV (10% of its mean size), but for one case whose new search missed the lowest heap, by 2.0 eV."], "members": [{"member": "2 atoms", "r²SCAN+rVV10": 0.0, "RPBE": -0.06, "PBEsol": 0.02}, {"member": "3 atoms", "r²SCAN+rVV10": 0.1, "RPBE": -0.01, "PBEsol": 0.11}, {"member": "4 atoms", "r²SCAN+rVV10": 0.12, "RPBE": 0.0, "PBEsol": 0.17}], "agreement": {"margin": 0.05, "all methods": {"on_each_member's_sign": {"agree": 0, "disagree": 0, "too_close_to_tell": 3}, "on_each_pair's_order": {"agree": 1, "disagree": 0, "too_close_to_tell": 2}}, "RPBE against r²SCAN+rVV10": {"on_each_member's_sign": {"agree": 0, "disagree": 0, "too_close_to_tell": 3}, "on_each_pair's_order": {"agree": 1, "disagree": 0, "too_close_to_tell": 2}, "mean_difference": -0.0967, "mean_absolute_difference_as_percent_of_the_mean_size": 131.8, "mean_absolute_difference_in_changes_between_members_as_percent_of_their_mean_size": 50.0}, "PBEsol against r²SCAN+rVV10": {"on_each_member's_sign": {"agree": 2, "disagree": 0, "too_close_to_tell": 1}, "on_each_pair's_order": {"agree": 2, "disagree": 0, "too_close_to_tell": 1}, "mean_difference": 0.0267, "mean_absolute_difference_as_percent_of_the_mean_size": 36.4, "mean_absolute_difference_in_changes_between_members_as_percent_of_their_mean_size": 33.3}}}]}